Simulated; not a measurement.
{"series": "The 180° wall on (010), with the tetragonal pattern reversed and the polar layers in register, which is locally Pbca, moving so that the threefold oxygens pass through the cations' plane, into the next tetrahedron along c, in HfO₂ alloyed with Zr, in arrangement 1", "what_changes": "the share of its Hf that is replaced", "about": "These values are gathered from the members' own records, and the series may have further members that aren't given here. A pair of members is compared in the methods that have both. The methods disagree on it if two put it in opposite orders, each by more than any stated margin, and it's otherwise too close to tell if one is within that margin. Signs are counted likewise. A percentage is null where the mean size is within the margin. Agreement between methods doesn't show that they're right.", "quantities": [{"quantity": "the wall's energy, in mJ/m²", "methods_and_checks": ["Plane-wave PAW DFT at 0 K in the DFT code. The structures are r²SCAN+rVV10's, and the other methods are single points on those, scaled to their own lattices. No directly measured wall energy was found to check these against."], "members": [{"member": "12.5%", "r²SCAN+rVV10": -39.0, "r²SCAN": -28.0, "PBEsol": -31.0, "LDA": -39.0, "HSE06": -20.0}, {"member": "25.0%", "r²SCAN+rVV10": -37.0, "r²SCAN": -26.0, "PBEsol": -29.0, "LDA": -38.0, "HSE06": -17.0}, {"member": "37.5%", "r²SCAN+rVV10": -34.0, "r²SCAN": -23.0, "PBEsol": -26.0, "LDA": -35.0, "HSE06": -14.0}, {"member": "50.0%", "r²SCAN+rVV10": -31.0, "r²SCAN": -20.0, "PBEsol": -24.0, "LDA": -32.0, "HSE06": -11.0}, {"member": "62.5%", "r²SCAN+rVV10": -30.0, "r²SCAN": -19.0, "PBEsol": -23.0, "LDA": -31.0, "HSE06": -9.0}, {"member": "75.0%", "r²SCAN+rVV10": -29.0, "r²SCAN": -18.0, "PBEsol": -21.0, "LDA": -30.0, "HSE06": -8.0}, {"member": "87.5%", "r²SCAN+rVV10": -25.0, "r²SCAN": -14.0, "PBEsol": -17.0, "LDA": -26.0, "HSE06": -4.0}], "agreement": {"margin": 10.0, "all methods": {"on_each_member's_sign": {"agree": 4, "disagree": 0, "too_close_to_tell": 3}, "on_each_pair's_order": {"agree": 2, "disagree": 0, "too_close_to_tell": 19}}, "r²SCAN against r²SCAN+rVV10": {"on_each_member's_sign": {"agree": 7, "disagree": 0}, "on_each_pair's_order": {"agree": 2, "disagree": 0, "too_close_to_tell": 19}, "mean_difference": 11.0, "mean_absolute_difference_as_percent_of_the_mean_size": 34.2, "mean_absolute_difference_in_changes_between_members_as_percent_of_their_mean_size": null}, "PBEsol against r²SCAN+rVV10": {"on_each_member's_sign": {"agree": 7, "disagree": 0}, "on_each_pair's_order": {"agree": 2, "disagree": 0, "too_close_to_tell": 19}, "mean_difference": 7.71, "mean_absolute_difference_as_percent_of_the_mean_size": 24.0, "mean_absolute_difference_in_changes_between_members_as_percent_of_their_mean_size": null}, "LDA against r²SCAN+rVV10": {"on_each_member's_sign": {"agree": 7, "disagree": 0}, "on_each_pair's_order": {"agree": 2, "disagree": 0, "too_close_to_tell": 19}, "mean_difference": -0.857, "mean_absolute_difference_as_percent_of_the_mean_size": 2.7, "mean_absolute_difference_in_changes_between_members_as_percent_of_their_mean_size": null}, "HSE06 against r²SCAN+rVV10": {"on_each_member's_sign": {"agree": 4, "disagree": 0, "too_close_to_tell": 3}, "on_each_pair's_order": {"agree": 2, "disagree": 0, "too_close_to_tell": 19}, "mean_difference": 20.3, "mean_absolute_difference_as_percent_of_the_mean_size": 63.1, "mean_absolute_difference_in_changes_between_members_as_percent_of_their_mean_size": null}}}, {"quantity": "the mean barrier to one step of the wall, in mJ/m²", "methods_and_checks": ["Plane-wave PAW DFT at 0 K in the DFT code. The structures are r²SCAN+rVV10's, and the other methods are single points on those, scaled to their own lattices. These barriers are for a periodic cell, and none has been checked against a measurement. In AlN eight defects' effects on one changed by 100% of their mean size, on average, in a cell of twice the area."], "members": [{"member": "12.5%", "r²SCAN+rVV10": 253.0, "r²SCAN": 260.0, "PBEsol": 247.0, "LDA": 262.0, "HSE06": 282.0}, {"member": "25.0%", "r²SCAN+rVV10": 255.0, "r²SCAN": 263.0, "PBEsol": 249.0, "LDA": 265.0, "HSE06": 285.0}, {"member": "37.5%", "r²SCAN+rVV10": 245.0, "r²SCAN": 253.0, "PBEsol": 241.0, "LDA": 256.0, "HSE06": 276.0}, {"member": "50.0%", "r²SCAN+rVV10": 235.0, "r²SCAN": 243.0, "PBEsol": 232.0, "LDA": 247.0, "HSE06": 268.0}, {"member": "62.5%", "r²SCAN+rVV10": 230.0, "r²SCAN": 238.0, "PBEsol": 228.0, "LDA": 243.0, "HSE06": 264.0}, {"member": "75.0%", "r²SCAN+rVV10": 220.0, "r²SCAN": 229.0, "PBEsol": 220.0, "LDA": 234.0, "HSE06": 256.0}, {"member": "87.5%", "r²SCAN+rVV10": 209.0, "r²SCAN": 218.0, "PBEsol": 210.0, "LDA": 224.0, "HSE06": 247.0}], "agreement": {"margin": 10.0, "all methods": {"on_each_member's_sign": {"agree": 7, "disagree": 0}, "on_each_pair's_order": {"agree": 14, "disagree": 0, "too_close_to_tell": 7}}, "r²SCAN against r²SCAN+rVV10": {"on_each_member's_sign": {"agree": 7, "disagree": 0}, "on_each_pair's_order": {"agree": 15, "disagree": 0, "too_close_to_tell": 6}, "mean_difference": 8.14, "mean_absolute_difference_as_percent_of_the_mean_size": 3.5, "mean_absolute_difference_in_changes_between_members_as_percent_of_their_mean_size": 3.7}, "PBEsol against r²SCAN+rVV10": {"on_each_member's_sign": {"agree": 7, "disagree": 0}, "on_each_pair's_order": {"agree": 14, "disagree": 0, "too_close_to_tell": 7}, "mean_difference": -2.86, "mean_absolute_difference_as_percent_of_the_mean_size": 1.3, "mean_absolute_difference_in_changes_between_members_as_percent_of_their_mean_size": 16.0}, "LDA against r²SCAN+rVV10": {"on_each_member's_sign": {"agree": 7, "disagree": 0}, "on_each_pair's_order": {"agree": 14, "disagree": 0, "too_close_to_tell": 7}, "mean_difference": 12.0, "mean_absolute_difference_as_percent_of_the_mean_size": 5.1, "mean_absolute_difference_in_changes_between_members_as_percent_of_their_mean_size": 12.8}, "HSE06 against r²SCAN+rVV10": {"on_each_member's_sign": {"agree": 7, "disagree": 0}, "on_each_pair's_order": {"agree": 14, "disagree": 0, "too_close_to_tell": 7}, "mean_difference": 33.0, "mean_absolute_difference_as_percent_of_the_mean_size": 14.0, "mean_absolute_difference_in_changes_between_members_as_percent_of_their_mean_size": 19.2}}}]}